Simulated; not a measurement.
{"formula": "Fr2Th(AsO4)2", "space_group": "I4_1/amd", "property": "Bader charges", "method": {"name": "r²SCAN, with Bader's analysis of the density", "program": "our DFT code", "known_error": "In our tests on over 100 crystals, our DFT code's and VASP's mean charges of an element differed by 0.01 e in the median, and by about 0.3 e at most, in perchlorates, where our DFT code's match a calculation with all the electrons."}, "notes": ["A Bader charge is not an oxidation state: in a salt it's usually smaller, and in an alloy it also counts how the atoms share the space.", "Our own script averages the atoms' charges, and gives any maximum of the density on a bond between two like atoms of a non-metal or metalloid to those atoms.", "The values leave out spin–orbit coupling.", "The remaining notes are on the crystal's structure and ground state.", "Nearly all the compounds of Fr from which the hull is built are copies of like elements' compounds, so a missing competing phase is likelier than usual.", "The gap in r²SCAN is typically 20 to 30% too narrow, by our tests."], "structure": {"origin_choice": 2, "cell": {"a": 7.44, "c": 18.494}, "sites": [["Fr", "8c", 0, 0, 0], ["Th", "4b", 0, 0.25, 0.375], ["As", "8e", 0, 0.25, 0.1994], ["O", "16h", 0, 0.0666, 0.6047], ["O", "16h", 0, 0.0755, 0.2579]], "relaxed_in": "r²SCAN", "starting_structure": "a guess, made by putting other elements into another crystal's structure, with its cell estimated from like compounds, by learned potentials and a fit to DFT's volumes"}, "values": {"mean_charges_e": {"Fr": 0.91, "Th": 2.91, "As": 2.8, "O": -1.29}, "mean_basin_volumes_Å3": {"Fr": 39.3, "Th": 17.5, "As": 8.1, "O": 16.9}}, "ground_state": {"method": "r²SCAN", "program": "our DFT code", "energy_above_hull_meV_per_atom": 0, "magnetic_order": "none"}, "notes_on_the_results": {"notes": ["The basins leave out 3% of the cell, where the density is under 0.001 electrons per bohr³."]}, "run_times": {"this_property": ["Our DFT code, r²SCAN single point with Bader charges (26 atoms, 75 k-points): 56 s on 4 vCPUs (Intel Xeon)."]}}